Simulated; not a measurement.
{"formula": "FrTlO", "space_group": "C2/m", "property": "effective masses", "method": {"name": "r²SCAN+rVV10 without spin–orbit coupling or phonons, as the bare bands' conductivity masses, averaged over each edge's carriers at 300 K", "program": "The DFT code and BoltzTraP2 26.3.1", "known_error": "In our tests against HSE06 with spin–orbit coupling, r²SCAN's mean masses were 8% off for the electrons of 12 semiconductors and 13% off for the holes of nine, which were mostly too light."}, "notes": ["A carrier's mass is the harmonic mean over directions.", "The distance to the next band is the least at one k-point, among the states within 0.1 eV of the edge.", "Spin–orbit coupling on its heavy atoms can change the masses markedly.", "Coordinates of k are in the reciprocal axes of the conventional cell.", "The remaining notes are on the crystal's structure and ground state.", "Nearly all the compounds of Fr from which the hull is built are copies of like elements' compounds, so a missing competing phase is likelier than usual.", "The gap in r²SCAN+rVV10 is typically 20 to 30% too narrow, by our tests."], "structure": {"cell": {"a": 14.253, "b": 3.815, "c": 6.603, "beta": 106.29}, "sites": [["Fr", "4i", 0.1185, 0, 0.3405], ["Tl", "4i", 0.3496, 0, 0.14], ["O", "4i", 0.2471, 0, 0.7976]], "relaxed_in": "r²SCAN+rVV10", "starting_structure": "a guess, made by putting other elements into another crystal's structure, with its cell estimated from like compounds, by learned potentials and a fit to DFT's volumes"}, "values": {"electron_mass_mₑ": 0.37, "electron_masses_by_direction_mₑ": {"at 16° from c": 0.26, "along b": 0.38, "at 16° from the normal to the bc plane": 0.6}, "electron_density_of_states_mass_mₑ": 0.59, "effective_density_of_conduction_states_at_300_K_per_cm3": 1.1e+19, "conduction_bottom_at": "near k = (0.7, 0, −0.54)", "distance_to_the_next_conduction_band_eV": 1.02, "hole_mass_mₑ": 1.3, "hole_masses_by_direction_mₑ": {"at 8° from a": 0.83, "along b": 1.0, "at 8° from the normal to the ab plane": 8.3}, "hole_density_of_states_mass_mₑ": 3.0, "effective_density_of_valence_states_at_300_K_per_cm3": 1.3e+20, "valence_top_at": "near k = (0, 0.32, 0.48)", "distance_to_the_next_valence_band_eV": 0.59}, "ground_state": {"method": "r²SCAN+rVV10", "program": "dft", "energy_above_hull_meV_per_atom": 0, "magnetic_order": "none"}, "run_times": {"this_property": ["r²SCAN+rVV10 single point with band energies, 2 runs (6 atoms, 72 k-points): 24 s (bands at 1 k-point) and 29 s (bands at 95 k-points) on 4 vCPUs (Intel Xeon).", "r²SCAN+rVV10 single point with band energies, 4 runs (6 atoms, 72 k-points): from 14 s (bands at 253 k-points) to 33 s (bands at 320 k-points) on 16 vCPUs, summing to 82 s.", "BoltzTraP2, band interpolation and Boltzmann transport (6 atoms, 2 bands, 603 irreducible k-points): 5 s on 4 vCPUs (Intel Xeon).", "Together these used 26 vCPU-minutes."]}}